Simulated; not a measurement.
{"property": "local vibrational modes of a defect", "host": "zinc-blende ZnS", "formula": "ZnS", "defect": "P on a site of S", "symbol": "P_S", "charge": "-1", "space_group_of_the_host": "F-43m", "series": ["Local modes of an atom on a site of S in zinc-blende ZnS", "Local modes of P_S in zinc-blende ZnS, by charge", "Local modes of P_S(-1) across hosts"], "method": "Every value is calculated by DFT, and not measured, in the plane-wave PAW program VASP 6.6.1, and is in the meta-GGA r²SCAN unless it's under another method's name. The cell has 64 sites, on the lattice of r²SCAN in our DFT code, with a shifted 2×2×2 k-mesh, a cutoff of 500 eV and the PAW files P_GW, S_GW and Zn_GW. Its charge has a uniform background, and its forces no correction for that. Each run began with a rough one in PBEsol, from neutral atoms, whose mismatch in charge can set off a BRMIX warning there. The form and spin that it starts from were the lowest at this charge in HSE06, in a search of many sites, shapes and spins in our DFT code, in which this charge is stable for some Fermi levels. That leaves out states whose carrier spreads into the host's bands. Such a search misses a lower form in about 4% of cases. r²SCAN relaxed that start, and moved the light atom (P#1) by ±0.02 Å along three axes. The other force constants began as the perfect supercell's in r²SCAN, with guessed springs for new bonds. Those that a local mode needs were then calculated, by further moves along it, until at least 95% of it lay along calculated moves. That analysis is by our own code. To compare methods, r²SCAN, the screened hybrid HSE06 and the GGAs PBEsol and RPBE were each set to relax the defect in a cell of 64 sites with one k-point, and to move it there along the highest of those modes, up to three (only the highest of a degenerate set), allowing for a small change in their shape. All keep that one lattice. Each method's own would change its values. There is no dispersion term, spin–orbit coupling, temperature or zero-point expansion of the lattice.", "lab_check": "For modes of heavier atoms, r²SCAN passed a check against 45 measured lines in semiconductors, with none in an oxide. It found no mode for one. Its harmonic values of the rest were 2.0% off on average and 9% at worst, and its changes between defects in one host were 8% off, with the right sign in 269 of the 270 that were over 3%. HSE06 was about 2% off, and PBEsol and RPBE 3 to 4% too low. Over both H and heavier atoms, 45 isotope shifts were 4.6% off. Most of the measured lines were read in abstracts, reviews and tables, and no mode in a gap of the host's bands was among them.", "known_error": "No larger cell was tried in this host. In silicon, a cell of this size with this k-mesh mostly gave wavenumbers up to 3% lower than one of 216 sites, and another structure for H beside Pt or Ag. Harder PAW files at 950 eV changed 115 defects' modes by 0.5% on average and 7% at most. Moving every atom changed three defects' by at most 0.2%. A mode near a band's edge can count as local in one cell and not in another, and one can be missed if it's weakly localised, above all in a gap, or if it lies mostly on a displaced neighbour. Under 1,000 cm⁻¹ HSE06's values, which come from its forces, are now and then rough. ", "definitions": "A local mode here lies outside the perfect crystal's phonon bands (over 1% above their top, or in a gap and 2.5% clear of them), and has at least 30% of its kinetic energy on the light atoms and their neighbours. The defect's other atoms may have modes of their own, which are given apart, and only where they were calculated and lie over 2% above the bands. The point group is that of the atoms within about 3 Å of the defect, to 0.05 Å. Modes that it makes degenerate are given as one, at their mean, since the cell's shape and its k-points can split them, and can lower the point group too. Wavenumbers are harmonic unless they're called anharmonic, and are for each element's commonest isotope. Whether a mode shows in infrared absorption or Raman scattering isn't calculated. A light atom's force constants and own wavenumbers are with every other atom held, along its three principal axes, and aren't lines of a spectrum. Its quartiles are those of the wavenumbers among which its kinetic energy along that axis is shared once all atoms move. Inside the host's bands these are rough, since they rest mostly on the perfect crystal's force constants, and are no sharp lines. A small v is a vacancy.", "structure_in_r²SCAN": {"shape": "One P lies on a 4-fold site of S, with 4 Zn at 2.26 Å.", "point_group": "Td", "atoms_Å": {"P#1": "0.000 0.000 0.000", "Zn#2": "1.306 -1.306 1.306", "Zn#3": "1.306 1.306 -1.306", "Zn#4": "-1.306 1.306 1.306", "Zn#5": "-1.306 -1.306 -1.306"}, "largest_force_left_eV/Å": 0.007}, "electrons_in_r²SCAN": {"net_spin_μB": 0, "least_gap_within_one_spin_at_the_k_point_eV": 3.26, "energies_of_other_net_spins_above_it_unrelaxed_with_64_sites_and_one_k_point_eV": {"2 μB": 3.28}}, "top_of_the_host's_phonon_bands_in_r²SCAN": "352 cm⁻¹, from the force constants of a perfect cell of 216 sites. Those lack the long-range field of the longest longitudinal optical waves, which may lie higher, or in a gap. Without that field a gap among the optical bands can also close, and a mode in it then isn't listed.", "local_modes": [{"r²SCAN_wavenumber_cm⁻¹": 396, "degeneracy": 3, "split_in_this_cell_into_cm⁻¹": [396, 396, 396], "lies": "13% above the host's phonon bands", "shares_of_its_kinetic_energy": {"P#1": 0.74, "Zn#2": 0.05, "Zn#3": 0.05, "Zn#4": 0.05, "Zn#5": 0.05}, "by_method_with_64_sites_and_one_k_point_cm⁻¹": {"r²SCAN": 398, "HSE06": 397, "PBEsol": 384, "RPBE": 395}, "methods'_range_as_%_of_their_mean": 3.7}, {"r²SCAN_wavenumber_cm⁻¹": 230, "degeneracy": 1, "lies": "in the gap between the host's phonon bands, from 219 to 274 cm⁻¹", "motion": "It's mostly a motion of other atoms, with under a tenth of its kinetic energy on P#1.", "shares_of_its_kinetic_energy": {"Zn#2": 0.13, "Zn#3": 0.13, "Zn#4": 0.13, "Zn#5": 0.13}, "moves_for_a_longest_of_1": {"Zn#2": "0.57 -0.58 0.58", "Zn#3": "0.57 0.58 -0.58", "Zn#4": "-0.57 0.58 0.58", "Zn#5": "-0.57 -0.58 -0.58"}, "changes_of_bonds_with_those_moves": {"P#1–Zn#3": 1.0, "P#1–Zn#5": 1.0, "P#1–Zn#4": 1.0, "P#1–Zn#2": 1.0}, "by_method_with_64_sites_and_one_k_point_cm⁻¹": {"r²SCAN": 231, "HSE06": 228, "PBEsol": 220, "RPBE": 224}, "methods'_range_as_%_of_their_mean": 4.9}], "light_atoms_in_r²SCAN": [{"atom": "P#1", "neighbours_Å": {"Zn#3": 2.262, "Zn#5": 2.262, "Zn#4": 2.262, "Zn#2": 2.262}, "principal_axes": [{"axis": "-0.05 -0.58 0.81", "force_constant_eV/Å²": 14.2, "own_wavenumber_cm⁻¹": 353, "quartiles_cm⁻¹": [330, 400, 400]}, {"axis": "-0.22 0.80 0.56", "force_constant_eV/Å²": 14.2, "own_wavenumber_cm⁻¹": 353, "quartiles_cm⁻¹": [330, 400, 400]}, {"axis": "0.97 0.15 0.17", "force_constant_eV/Å²": 14.2, "own_wavenumber_cm⁻¹": 353, "quartiles_cm⁻¹": [330, 400, 400]}]}], "bonds_by_method_with_64_sites_and_one_k_point_Å": {"mean from P#1 to Zn#3, Zn#5, Zn#4 and Zn#2": {"r²SCAN": 2.261, "HSE06": 2.268, "PBEsol": 2.267, "RPBE": 2.264}}, "host_crystal": {"primitive_cell_Å": ["2.6951 -2.6951 0.0000", "-2.6951 0.0000 -2.6951", "2.6951 2.6951 0.0000"], "supercell_matrices": {"64 sites": [[-2, 0, 2], [-2, 0, -2], [-2, -4, -2]]}}, "run_times": ["r²SCAN relaxation, force constants and local modes, in VASP, in the small cell, on a 2×2×2 k-mesh (64 atoms): 3,190 s on 32 vCPUs (AMD EPYC).", "r²SCAN relaxation and displacements, in VASP, in the small cell (64 atoms): 936 s on 16 vCPUs (AMD EPYC).", "HSE06 relaxation and displacements, in VASP, in the small cell (64 atoms): 1,607 s on 32 vCPUs (AMD EPYC).", "PBEsol relaxation and displacements, in VASP, in the small cell (64 atoms): 257 s on 16 vCPUs (Intel Xeon).", "RPBE relaxation and displacements, in VASP, in the small cell (64 atoms): 259 s on 16 vCPUs (Intel Xeon).", "r²SCAN single point at another spin, in VASP, in the small cell (64 atoms): 205 s on 16 vCPUs (AMD EPYC)."]}